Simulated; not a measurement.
{"material": "amorphous Ge₁₉Si₉Ga₆Se₄₆.₉Te₁₉.₁", "family": "chalcogenide glasses", "design": {"Ge": 19, "As": 0, "Sb": 0, "Si": 9, "Ga": 6, "chalcogens": {"Se": 71, "Te": 29}}, "nominal_atomic_percent": {"Ge": 19, "Si": 9, "Ga": 6, "Se": 46.86, "Te": 19.14}, "method": "One small cell of this glass, which a learned potential quenched from the melt. r²SCAN-D3 in the DFT code relaxed the atoms without spin, in a cell whose volume the potential had set, and HSE06 was run on the result. A gap lies between a cell's highest filled and lowest empty levels at Γ. The gap without tail states leaves about four orbitals per hundred atoms out of each band. The formation energy is from the elements' crystals, with no correction. The quench is many orders of magnitude faster than any real melt's, and the glass has no hydrogen or pores, so a deposited film may be denser or lighter. This composition may crystallise or unmix when it is really melted. In tests r²SCAN-D3 lowered the potential's resting cells by 20 to 75 meV/atom, so the potential's structures are approximate.", "check_against_measurements": "None of these values has been checked against measurements.", "atoms_in_the_cell": {"Ga": 4, "Ge": 15, "Se": 37, "Si": 7, "Te": 15}, "shows_crystalline_order": false, "formation_energy_ev_per_atom": -0.212, "r2scan_gap_ev": 0.752, "r2scan_gap_without_tail_states_ev": 1.249, "hse06_gap_ev": 1.126, "hse06_gap_without_tail_states_ev": 1.705, "relaxation": {"converged": true, "steps": 12, "energy_change_ev": -1.802, "largest_force_left_ev_per_angstrom": 0.052}, "structure_from_the_learned_potential": {"cubic_cell_side_angstrom": 13.516, "positions_angstrom": {"Ga": [[7.351, 0.613, 10.577], [9.094, 12.972, 1.913], [2.634, 8.876, 8.961], [6.343, 11.208, 0.585]], "Ge": [[4.755, 5.567, 3.174], [1.151, 5.013, 8.151], [4.018, 6.139, 9.258], [0.47, 1.07, 7.904], [11.396, 7.912, 8.892], [6.266, 8.061, 2.031], [9.024, 10.825, 9.417], [9.979, 5.891, 11.927], [0.565, 10.849, 2.377], [9.406, 4.629, 8.257], [4.041, 5.737, 13.321], [5.238, 10.99, 10.363], [8.903, 7.128, 5.511], [0.484, 0.77, 4.313], [7.431, 10.639, 4.005]], "Se": [[4.581, 12.08, 8.35], [0.88, 7.844, 13.28], [12.194, 5.018, 12.016], [7.199, 9.602, 10.354], [5.82, 6.091, 10.889], [5.704, 0.144, 5.539], [1.286, 1.737, 2.299], [6.724, 10.015, 6.195], [7.52, 1.217, 2.297], [1.946, 1.476, 6.076], [1.687, 6.664, 9.975], [5.341, 3.601, 4.423], [12.553, 6.109, 2.22], [5.561, 11.452, 2.847], [4.496, 7.911, 7.805], [2.536, 5.291, 2.143], [6.407, 2.578, 9.486], [11.922, 1.848, 4.789], [8.582, 2.189, 5.887], [8.674, 11.267, 0.344], [1.259, 10.094, 7.419], [10.43, 7.852, 13.23], [9.162, 12.316, 4.386], [8.408, 8.842, 2.78], [0.424, 11.919, 4.487], [5.023, 7.72, 4.06], [1.601, 13.334, 9.587], [12.318, 12.915, 7.509], [3.288, 9.838, 11.051], [7.344, 5.535, 6.95], [9.24, 6.689, 9.777], [6.273, 5.713, 1.251], [1.448, 8.819, 3.391], [8.237, 12.912, 8.353], [5.406, 9.048, 0.094], [10.14, 9.647, 7.679], [12.003, 10.594, 1.362]], "Si": [[1.068, 7.129, 1.931], [7.459, 4.053, 5.17], [7.668, 0.632, 4.47], [6.169, 3.844, 11.329], [0.282, 11.665, 8.734], [12.401, 6.717, 0.02], [6.442, 12.105, 7.067]], "Te": [[2.251, 11.759, 0.606], [12.928, 10.258, 10.686], [11.257, 6.099, 6.698], [11.609, 13.386, 1.394], [4.3, 3.096, 12.8], [5.464, 12.954, 12.153], [12.878, 3.217, 8.847], [10.745, 11.839, 11.127], [9.022, 5.196, 3.607], [11.267, 2.511, 2.433], [0.582, 6.327, 6.02], [3.527, 3.955, 7.999], [3.32, 0.203, 2.189], [9.46, 1.397, 11.892], [8.342, 3.854, 12.798]]}}, "structure_relaxed_by_dft": {"cubic_cell_side_angstrom": 13.516, "positions_angstrom": {"Ga": [[7.343, 0.588, 10.597], [9.17, 13.168, 1.743], [2.595, 8.744, 8.883], [6.174, 11.211, 0.57]], "Ge": [[4.714, 5.572, 3.205], [1.407, 4.957, 7.559], [4.059, 5.941, 9.12], [0.454, 1.137, 7.953], [11.547, 7.797, 8.917], [6.244, 8.126, 2.111], [9.051, 10.851, 9.595], [10.03, 5.674, 11.904], [0.464, 10.833, 2.256], [9.63, 4.657, 8.005], [4.007, 5.844, 13.292], [5.121, 10.995, 10.29], [8.61, 7.167, 5.665], [0.421, 0.785, 4.302], [7.388, 10.75, 3.983]], "Se": [[4.474, 12.133, 8.303], [0.869, 7.505, 13.215], [12.14, 4.685, 12.361], [7.063, 9.611, 10.182], [5.873, 6.008, 10.745], [5.711, 0.152, 5.543], [1.293, 1.886, 2.398], [6.868, 10.122, 6.231], [7.443, 1.298, 2.275], [1.951, 1.261, 6.117], [1.768, 6.508, 9.738], [5.197, 3.616, 4.461], [12.614, 6.258, 2.449], [5.4, 11.338, 2.876], [4.55, 7.823, 7.812], [2.602, 5.301, 2.04], [6.497, 2.538, 9.487], [11.818, 1.801, 4.759], [8.512, 2.227, 5.886], [8.506, 11.323, 0.423], [1.148, 10.102, 7.553], [10.375, 7.629, 13.24], [9.166, 12.404, 4.292], [8.404, 8.876, 2.934], [0.495, 11.92, 4.4], [4.989, 7.698, 4.132], [1.584, 0.006, 9.72], [12.313, 12.946, 7.669], [3.252, 9.778, 11.005], [7.26, 5.343, 7.093], [9.393, 6.529, 9.772], [6.203, 5.804, 1.287], [1.836, 8.958, 3.134], [8.204, 12.921, 8.488], [5.406, 8.974, 0.091], [10.186, 9.657, 7.924], [11.938, 10.314, 1.371]], "Si": [[1.131, 7.199, 1.961], [7.368, 4.1, 5.172], [7.676, 0.679, 4.424], [6.112, 3.808, 11.312], [0.33, 11.755, 8.911], [12.354, 6.551, 0.195], [6.381, 12.166, 7.115]], "Te": [[2.101, 12.053, 0.571], [12.967, 10.525, 10.921], [11.172, 6.409, 6.535], [11.677, 0.048, 1.322], [4.339, 3.157, 12.919], [5.343, 12.933, 12.062], [12.924, 3.465, 8.472], [10.579, 11.678, 11.649], [8.814, 5.362, 3.626], [11.496, 2.64, 2.367], [1.367, 6.458, 5.596], [3.592, 3.622, 8.119], [3.292, 0.293, 2.271], [9.532, 1.259, 11.842], [8.333, 3.762, 12.761]]}}, "run_times": ["a learned potential's quench at 0.5 K/ps in LAMMPS, 4 melts to a run, 4 runs (399 to 401 atoms): 4,964 to 5,329 s each on 4 vCPUs (Intel Xeon).", "a learned potential's quench of 6 small cells in LAMMPS (78 atoms): 187 s on 4 vCPUs (Intel Xeon).", "r²SCAN-D3 relaxation, 6 runs (77 to 80 atoms): 87 to 570 s each on 16 vCPUs (AMD EPYC, Intel Xeon).", "r²SCAN-D3 single point, 6 runs (77 to 80 atoms): 9 to 16 s each on 16 vCPUs (AMD EPYC, Intel Xeon).", "HSE06 single point, 6 runs (77 to 80 atoms): 29 to 43 s each on 16 vCPUs (AMD EPYC)."]}